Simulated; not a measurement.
{"formula": "Sr2Pt3O9", "space_group": "I23", "property": "orbital make-up of the electronic states", "method": {"name": "r²SCAN, with Löwdin's projections of the states", "program": "our DFT code", "known_error": "In our tests on 61 crystals, our DFT code and VASP agreed within 0.05 eV on a centre and 1 point on a share nine times in ten, but another choice of orbitals often changes a share by 10 to 60% of itself, and typically moves a centre by 0.1 eV, or by 0.3 for an early metal's d and 0.7 for a metal's p."}, "notes": ["Our DFT code projects the states on free atoms' orbitals, made orthogonal by Löwdin's method, and our own script averages over energy, so counts and shares are approximate.", "A shell's centre is the mean energy of the middle 80% of its filled states, over all its element's atoms, and its marks are the means around their 10% and 90% points. Its count includes its share of the bonds, so a formally empty shell has one too.", "What a shell has below the lowest energy that is counted, as in the 2s bands of N, O and F, is left out, so its count can be short.", "Energies are from the Fermi level, and states are counted down to −12 eV. A shell may have gaps between its marks, so its centre is a mean and needn't be a level. Weight in a distant band can pull a mark far out, and the centre too.", "Densities of states are of both spins, and are converged to about 5%, except beside narrow peaks and in dips. Those at the Fermi level are averaged over about 0.1 eV, so beside a steep edge they take in its tail.", "The rest of the states lies in shells that aren't named, such as most elements' outer s, or in no orbital, as between the atoms. Most metals' empty p shells aren't projected on, so their neighbours' counts and shares take in part of that weight.", "The empty d shell of Sr is projected on for the shares, and not for the counts.", "The d shell of Sr is wide enough to take in part of the neighbours' states, so its weight at the Fermi level can be too high.", "These states are calculated without spin–orbit coupling, which would split Pt 5d.", "The remaining notes are on the crystal's structure and ground state.", "Without a U, r²SCAN can turn an insulating oxide or halide with moments into a metal.", "r²SCAN can give a metal moments that are too large, or that the real one lacks, and can choose the wrong order."], "caution": "The crystal's structure or ground state is in some doubt; see the notes after the results.", "values": {"filled_shells": {"Pt 5d": {"electrons_per_atom": 7.4, "centre_eV": -4.29, "lower_mark_eV": -7.1, "upper_mark_eV": -0.6}, "O 2p": {"electrons_per_atom": 4.9, "centre_eV": -3.36, "lower_mark_eV": -6.7, "upper_mark_eV": -0.8}}, "states_at_the_fermi_level_per_eV_per_atom": 0.38, "mean_states_per_eV_per_atom_in_ranges_from_the_fermi_level": {"−1.5 to 0 eV": 0.68, "−0.3 to 0 eV": 0.67, "0 to 0.3 eV": 0.15, "0 to 1.5 eV": 0.096}, "shares_at_the_fermi_level_percent": {"O 2p": 59, "Pt 5d": 36, "Sr 4d": 2, "the rest": 3}, "states_at_the_fermi_level_per_eV_per_atom_of_its_element": {"Sr 4d": 0.051, "Pt 5d": 0.63, "O 2p": 0.34}}, "structure": {"cell": {"a": 9.285}, "sites": [["Sr", "8c", 0.1979, 0.1979, 0.1979], ["Pt", "12e", 0.3425, 0.5, 0], ["O", "12d", 0.3536, 0, 0], ["O", "24f", 0.0194, 0.3316, 0.7114]], "relaxed_in": "r²SCAN", "starting_structure": "a guess, made by putting other elements into another crystal's structure, and relaxing or resizing it with learned potentials"}, "ground_state": {"method": "r²SCAN", "program": "our DFT code", "energy_above_hull_meV_per_atom": 0, "magnetic_order": "ferromagnetic", "kind_of_order_is_decided_in_this_method": false}, "notes_on_the_results": {"notes": ["Within 1.5 eV of the Fermi level the density of states, per eV and atom and averaged over about 0.1 eV, is highest (1.02) at −0.80 eV. Within 1.5 eV of the Fermi level it is lowest (0.000) at +1.40 eV.", "The remaining notes are on the crystal's structure and ground state.", "The magnetic order is undecided, since the lowest states are too close to rank with confidence.", "The ground state's Fermi level lies about 0.5 eV below a gap of about 1.7 eV, with 4 holes between them for every 28 atoms."]}, "run_times": {"this_property": ["Our DFT code, r²SCAN single point with density of states, 2 runs (28 atoms, 6×6×6 k-mesh, 10×10×10 k-mesh for the density of states, spin-polarised): 2.7 to 3.3 min each on 16 vCPUs (AMD EPYC).", "Of these, the runs added for the analysis of the shells (methods run: r²SCAN) used 53 vCPU-minutes.", "Of these, the runs added for the analysis of the Fermi level (methods run: r²SCAN) used 43 vCPU-minutes.", "A calculation may also rest on runs that weren't added for it."]}}